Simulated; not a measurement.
{"material": "Fm-3m CaF₂(110) on P-4m2 Si₃Ge(112) [diamond structure (110)]", "family": "junctions of semiconductors and insulators", "design": {"substrate": "Si3Ge", "film": "CaF2", "fit": 1}, "method": "One abrupt interface between two stoichiometric slabs in vacuum, at 0 K, with the film strained to the substrate. Indices are on the axes of each space group's standard setting. Each crystal was relaxed beforehand in r²SCAN+rVV10 in VASP. The learned potential PET-MAD ranked its faces and endings, and with D3 chose the arrangement, and but for magnetic metals and some other magnets set the film's thinning and inner displacements and each slab's far face, which DFT holds as they are. r²SCAN+rVV10 in our DFT code (PAW, 480 eV, dipole correction) relaxed up to 6 Å on each side of the interface, and the same atoms of each slab alone, for up to three pairs of endings. The values are those of the pair with the highest work of separation less the cost of its two cuts, which is the potential's less what the bare slabs gain in DFT. Band edges are those of the unstrained bulk crystals in HSE06, plus any spin–orbit shift from r²SCAN in VASP, lined up by the atoms' potentials in each slab's middle, and followed to the interface along any field there.", "check_against_measurements": {"summary": "The valence offsets were compared with published measurements on 103 pairs, whatever face was measured, and the conduction offsets on 40, many of them derived from measured gaps. They were 0.91 and 0.93 eV off (root mean square). Half of the valence offsets were within 0.38 eV, but 19 missed by over 1 eV, and the worst by 3.9 eV. Sorted afterwards, those with a face that is said to be made neutral by a partly filled plane, or with a warning of a field, did no better than predicting no change, and those with a gap of over 6 eV were about 1.2 eV off. The work and the dipole are unchecked. About a fifth of the library was added after this comparison: most of its magnets, ordered alloys and semimetals, every crystal of over 24 atoms, and those with Pr, Nd or a noble gas.", "properties": {"valence offset": {"bar": "missed, with a mean error in a change of 0.92 eV, against a bar of 0.35 and 1.76 for predicting no change", "least_change_taken_as_resolved": "0.95 eV"}, "conduction offset": {"bar": "missed, with a mean error in a change of 0.70 eV, against a bar of 0.35 and 1.42 for predicting no change", "least_change_taken_as_resolved": "0.95 eV"}}}, "known_limit": "Our DFT code often warns that a k-mesh, which is shifted off Γ, lacks the crystal's symmetry. For 107 bulk crystals with that warning, the HSE06 gaps were within 0.1 eV of VASP's. Its effect on the slabs is untested.", "warnings": ["Si₃Ge is a small ordered cell, which stands for a crystal whose mixed atoms are usually disordered. Its gap and band edges may differ from a random one's by a few tenths of an eV.", "Nothing tests how far the two crystals would react in time, or whether this interface could be grown. Other faces, endings or oxygen contents can give very different values."], "caution": "Some of these results are doubtful; see the notes after them.", "substrate": {"formula": "Si3Ge", "space_group": "P-4m2", "lattice_lengths_A": [3.868, 3.868, 5.496], "face": "(112)", "cells_in_the_ending": 1, "outer_planes_before_relaxing": "Si₃Ge, Si₃Ge at 2.0 Å", "on_the_relaxed_bare_face": "each element's outermost atom lies at a depth of 0.0 Å for Ge and 0.3 Å for Si", "hse06_gap_eV": 0.82, "r2scan_rvv10_gap_without_spin_orbit_coupling_eV": 0.47, "spin_orbit_coupling_included": true, "bare_ionisation_energy_eV": 5.23, "bare_electron_affinity_eV": 4.41}, "film": {"formula": "CaF2", "space_group": "Fm-3m", "lattice_lengths_A": [5.427, 5.427, 5.427], "face": "(110)", "cells_in_the_ending": 1, "outer_planes_before_relaxing": "CaF₂, CaF₂ at 1.9 Å", "on_the_relaxed_bare_face": "each element's outermost atom lies at a depth of 0.0 Å for F and 0.2 Å for Ca", "note": "The lattice lengths are the unstrained crystal's, and the bare levels the strained film's.", "hse06_gap_eV": 9.49, "r2scan_rvv10_gap_without_spin_orbit_coupling_eV": 7.94, "spin_orbit_coupling_included": false, "bare_ionisation_energy_eV": 8.78, "bare_electron_affinity_eV": -0.71}, "fit": "2 cells of CaF₂(110) on 1 of Si₃Ge(112), with [001] along [1-10], in 42.4 Å² and 112 atoms; the film is strained by +1.0% and +0.8% in the plane and −0.8% along its normal", "values": {"valence_offset_eV": -6.83, "conduction_offset_eV": 1.84, "work_of_separation_J_per_m2": 0.88, "shortest_distance_across_A": 1.78, "interface_dipole_eV": -3.29, "alignment": "straddling (type I), with the lower conduction edge in Si₃Ge and the higher valence edge in Si₃Ge"}, "standard_errors": {}, "definitions": {"valence_offset_eV": "The film's valence edge less the substrate's.", "conduction_offset_eV": "The film's conduction edge less the substrate's.", "work_of_separation_J_per_m2": "The energy to part the interface into two relaxed slabs, with the film still strained.", "shortest_distance_across_A": "The shortest distance between an atom of the substrate and one of the film.", "interface_dipole_eV": "How far joining raises the film's levels against the substrate's, from where a common vacuum level puts them."}, "search": ["the learned potential PET-MAD, with D3's dispersion, relaxed 32 placings, and has a work of separation of 1.15 J/m² for this one", "Si₃Ge ends, before relaxing and in one cell of its face, in Si₃Ge, Si₃Ge at 2.0 Å", "CaF₂ ends, before relaxing and in one cell of its face, in CaF₂, CaF₂ at 1.9 Å", "Si₃Ge's indices are on its ordered cell's axes, and its (112) is the (110) face of its parent diamond structure", "the far face of Si₃Ge, away from the interface, is capped with hydrogen, which the count of atoms includes"], "other_endings": [], "bonding": "shortest distance across 1.78 Å (F–Si, the film's atom first); contacts within 1.17 times their covalent radii and 0.7 Å of both atoms' shortest: F–Si 4.7 per nm² at 1.78–1.79 Å, Ca–Ge 2.4 per nm² at 2.97 Å, Ca–Si 2.4 per nm² at 3.00 Å", "structure": {"cell_A": [[5.47, 0.0, 0.0], [0.0, 7.754, 0.0], [0.0, 0.0, 56.0]], "symbols": "Si Ge Si Si Si Ge Si Si Si Ge Si Si Si Ge Si Si Si Ge Si Si Si Ge Si Si Si Ge Si Si Si Ge Si Si Si Ge Si Si Si Ge Si Si Si Ge Si Si Si Ge Si Si H H H H Ca F F Ca F F Ca F F Ca F F Ca F F Ca F F Ca F F Ca F F Ca F F Ca F F Ca F F Ca F F Ca F F Ca F F Ca F F Ca F F Ca F F Ca F F Ca F F Ca F F", "substrate_atoms": 52, "positions_from_the_learned_potential_A": [[1.41, 3.8, 8.09], [2.72, 5.78, 8.11], [2.72, 1.87, 8.12], [1.35, 7.72, 8.13], [4.11, 1.85, 10.01], [0.01, 3.82, 10.02], [5.47, 7.69, 10.04], [4.1, 5.77, 10.05], [1.37, 7.66, 11.94], [2.73, 1.87, 11.96], [2.74, 5.75, 11.97], [1.37, 3.84, 11.99], [4.1, 5.72, 13.88], [0.0, 7.68, 13.9], [0.0, 3.8, 13.9], [4.1, 1.89, 13.92], [1.37, 3.79, 15.82], [2.74, 5.75, 15.84], [2.74, 1.88, 15.84], [1.37, 7.71, 15.86], [4.1, 1.86, 17.76], [0.0, 3.82, 17.78], [0.0, 7.7, 17.78], [4.1, 5.78, 17.8], [1.37, 7.69, 19.7], [2.74, 1.89, 19.72], [2.74, 5.77, 19.72], [1.37, 3.85, 19.73], [4.1, 5.76, 21.63], [0.0, 7.72, 21.65], [0.0, 3.84, 21.65], [4.1, 1.92, 21.67], [1.37, 3.83, 23.57], [2.74, 5.79, 23.59], [2.74, 1.91, 23.59], [1.37, 7.75, 23.61], [4.09, 1.88, 25.52], [0.0, 3.84, 25.53], [0.0, 7.72, 25.52], [4.1, 5.8, 25.56], [1.33, 7.69, 27.47], [2.72, 1.89, 27.48], [2.72, 5.79, 27.47], [1.36, 3.86, 27.51], [4.26, 5.77, 29.26], [0.17, 7.69, 29.56], [0.12, 3.85, 29.49], [4.31, 1.89, 29.29], [0.53, 3.8, 6.88], [3.62, 5.8, 6.87], [3.58, 1.84, 6.9], [0.48, 7.72, 6.91], [5.05, 5.77, 48.95], [0.87, 3.83, 49.13], [3.77, 3.83, 49.13], [2.32, 3.83, 47.3], [3.67, 5.77, 47.19], [0.96, 5.77, 47.19], [5.05, 5.77, 45.29], [0.94, 3.83, 45.32], [3.69, 3.83, 45.32], [2.32, 3.83, 43.41], [3.68, 5.77, 43.41], [0.96, 5.77, 43.41], [5.05, 5.77, 41.51], [0.94, 3.83, 41.51], [3.69, 3.83, 41.51], [2.32, 3.83, 39.61], [3.68, 5.77, 39.61], [0.96, 5.77, 39.61], [5.05, 5.77, 37.7], [0.94, 3.83, 37.7], [3.69, 3.83, 37.7], [2.31, 3.83, 35.86], [3.68, 5.77, 35.67], [0.97, 5.77, 35.81], [5.15, 5.77, 33.93], [0.98, 3.83, 33.96], [3.77, 3.84, 33.45], [2.1, 3.84, 31.85], [3.33, 5.75, 30.76], [1.11, 5.78, 32.22], [5.05, 1.89, 48.95], [0.87, 7.71, 49.13], [3.77, 7.71, 49.13], [2.32, 7.71, 47.3], [3.67, 1.89, 47.19], [0.96, 1.89, 47.19], [5.05, 1.9, 45.29], [0.94, 7.71, 45.32], [3.69, 7.71, 45.32], [2.32, 7.71, 43.41], [3.68, 1.9, 43.41], [0.96, 1.89, 43.41], [5.05, 1.9, 41.51], [0.94, 7.71, 41.51], [3.69, 7.71, 41.51], [2.32, 7.71, 39.61], [3.68, 1.9, 39.61], [0.96, 1.89, 39.61], [5.05, 1.9, 37.7], [0.94, 7.71, 37.7], [3.69, 7.71, 37.7], [2.31, 7.71, 35.86], [3.68, 1.9, 35.67], [0.97, 1.9, 35.81], [5.15, 1.9, 33.92], [0.98, 7.72, 33.97], [3.77, 7.71, 33.47], [2.13, 7.71, 31.87], [3.36, 1.91, 30.78], [1.1, 1.89, 32.2]], "relaxed_positions_A": [[1.41, 3.8, 8.09], [2.72, 5.78, 8.11], [2.72, 1.87, 8.12], [1.35, 7.72, 8.13], [4.11, 1.85, 10.01], [0.01, 3.82, 10.02], [5.47, 7.69, 10.04], [4.1, 5.77, 10.05], [1.37, 7.66, 11.94], [2.73, 1.87, 11.96], [2.74, 5.75, 11.97], [1.37, 3.84, 11.99], [4.1, 5.72, 13.88], [0.0, 7.68, 13.9], [0.0, 3.8, 13.9], [4.1, 1.89, 13.92], [1.37, 3.79, 15.82], [2.74, 5.75, 15.84], [2.74, 1.88, 15.84], [1.37, 7.71, 15.86], [4.1, 1.86, 17.76], [0.0, 3.82, 17.78], [0.0, 7.7, 17.78], [4.1, 5.78, 17.8], [1.37, 7.69, 19.7], [2.74, 1.89, 19.72], [2.74, 5.77, 19.72], [1.37, 3.85, 19.73], [4.1, 5.76, 21.63], [0.0, 7.72, 21.65], [0.0, 3.84, 21.65], [4.1, 1.92, 21.67], [1.37, 3.83, 23.57], [2.74, 5.79, 23.59], [2.74, 1.91, 23.59], [1.37, 7.75, 23.61], [4.1, 1.89, 25.52], [0.01, 3.84, 25.54], [0.0, 7.73, 25.54], [4.11, 5.8, 25.55], [1.35, 7.7, 27.47], [2.72, 1.9, 27.49], [2.72, 5.79, 27.47], [1.36, 3.87, 27.5], [4.27, 5.77, 29.23], [0.15, 7.7, 29.55], [0.13, 3.87, 29.51], [4.32, 1.92, 29.26], [0.53, 3.8, 6.88], [3.62, 5.8, 6.87], [3.58, 1.84, 6.9], [0.48, 7.72, 6.91], [5.08, 5.78, 48.75], [0.9, 3.84, 48.93], [3.8, 3.84, 48.93], [2.35, 3.84, 47.1], [3.7, 5.78, 46.99], [0.99, 5.78, 46.99], [5.08, 5.78, 45.09], [0.98, 3.84, 45.13], [3.72, 3.84, 45.13], [2.35, 3.84, 43.21], [3.71, 5.78, 43.21], [0.99, 5.78, 43.21], [5.08, 5.78, 41.31], [0.97, 3.84, 41.31], [3.72, 3.84, 41.31], [2.35, 3.84, 39.41], [3.71, 5.78, 39.41], [0.99, 5.78, 39.41], [5.08, 5.78, 37.5], [0.97, 3.84, 37.5], [3.72, 3.84, 37.5], [2.34, 3.84, 35.59], [3.72, 5.78, 35.56], [1.01, 5.78, 35.66], [5.13, 5.78, 33.75], [0.84, 3.84, 33.88], [3.66, 3.84, 33.48], [2.17, 3.84, 31.71], [3.37, 5.76, 30.76], [1.35, 5.79, 32.32], [5.08, 1.9, 48.75], [0.9, 7.71, 48.93], [3.8, 7.71, 48.93], [2.35, 7.71, 47.1], [3.7, 1.9, 46.99], [0.99, 1.9, 46.99], [5.08, 1.9, 45.09], [0.98, 7.72, 45.13], [3.72, 7.72, 45.13], [2.35, 7.72, 43.21], [3.71, 1.9, 43.21], [0.99, 1.9, 43.21], [5.08, 1.9, 41.31], [0.97, 7.72, 41.31], [3.72, 7.72, 41.31], [2.35, 7.72, 39.41], [3.71, 1.9, 39.41], [0.99, 1.9, 39.41], [5.08, 1.9, 37.5], [0.97, 7.72, 37.5], [3.72, 7.72, 37.5], [2.34, 7.72, 35.59], [3.72, 1.9, 35.56], [1.01, 1.9, 35.66], [5.13, 1.9, 33.75], [0.84, 7.72, 33.89], [3.67, 7.72, 33.48], [2.19, 7.72, 31.71], [3.42, 1.92, 30.8], [1.31, 1.9, 32.27]], "largest_force_eV_per_A": 0.023}, "notes_on_the_results": {"warnings": ["Alone, the slab of Si₃Ge has states deep in its gap, as a face that isn't fully reconstructed does. Its bare levels, the dipole and the work may therefore be far from a real surface's, and so may the line-up where the crystals hardly bond."]}, "run_times": ["structure search with the learned potential PET-MAD and D3 (112 atoms): 268 s on 16 vCPUs (Intel Xeon).", "r²SCAN+rVV10 potentials and edges of a bulk crystal in our DFT code, 2 runs (3 to 4 atoms): 4 to 9 s each on 16 vCPUs (AMD EPYC, Intel Xeon).", "HSE06 band edges of a bulk crystal in our DFT code, 2 runs (3 to 4 atoms): 5 to 7 s each on 16 vCPUs (AMD EPYC, Intel Xeon).", "r²SCAN+rVV10 relaxation of a slab in our DFT code (112 atoms): 763 s on 16 vCPUs (AMD EPYC).", "r²SCAN+rVV10 single point of a slab in our DFT code, 3 runs (52 to 112 atoms): 26 to 97 s each on 16 vCPUs (AMD EPYC).", "r²SCAN+rVV10 relaxation of a slab in our DFT code, 2 runs (52 to 60 atoms): 53 to 111 s each on 16 vCPUs (AMD EPYC)."]}